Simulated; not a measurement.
{"property": "ideal tensile strength", "host": "RuSi", "host_structure": "B2", "load": "tension along [1 0 0]", "hydrostatic_pressure_GPa": 4, "series": ["The ideal strength of B2 RuSi in tension along [1 0 0], by pressure"], "definition": "The crystal is stretched along [1 0 0], which is z, with its atoms and the other five stresses relaxed. The x axis is along [0 1 0]. The pressure, which is negative in tension, is applied first and kept. Strains are from that state, and stresses are beyond it. The ideal strength is the first peak of the true stress against the engineering strain, along a path that keeps the cell's periodicity and the symmetry that the load leaves. It is an upper bound for a crystal with no defects, and real ones usually fail far below it.", "method": "r²SCAN, PBEsol and RPBE each relaxed the crystal and followed its own path, in VASP 6.6.1 (a patched build), in a cell of 2 atoms with 6,750 k-points and Methfessel–Paxton smearing of 0.2 eV. All values are from plane waves to 600 eV and the PAW datasets Ru_sv_GW and Si. Stresses were corrected for the basis's Pulay stress. An optimiser of ours relaxed whatever the load's symmetry leaves free, until what was left should change the stress by about 1% or 0.02 GPa, though a point, even the peak, can be some 6% high where the crystal is about to give way. The highest point was then nudged, within that symmetry, and relaxed again more tightly. A fall of under 2% or 0.12 GPa isn't counted as a peak. The peak is the highest calculated point, so its strain can be off by half a step, and its stress can be about 2% low. The runs had no spin, and at the highest stress a start from parallel moments found no lower state. r²SCAN's path was tested near its highest stress, and further back if it was unstable there. The test took the phonons by finite displacements (Phonopy), at the 16 wavevectors of a supercell of 32 atoms with 216 k-points, and long waves in every direction from the elastic constants under that stress. It misses instabilities at other wavevectors, and any that has healed by that strain. Wavevectors are in the conventional cell's reciprocal vectors. There is no spin–orbit coupling, zero-point motion or temperature.", "known_errors": "Values of this sort haven't been checked against measurements. In a sample of cases, a finer k-mesh with less smearing moved most peaks by under 1%, but several metals' by up to 7%. Where a curve pauses, the mesh can also decide whether that pause counts as the first peak, and so change the value severalfold. Single points in a second code, our DFT code, on the same structures gave most peak stresses within 2%, and all over 1 GPa within 6%. A metal's first slope is less certain than its peak. ", "peak_stress_GPa": {"r2SCAN": 31.0, "PBEsol": 28.8, "RPBE": 26.6}, "agreement": "The methods span 4.4 GPa, or 15% of their mean size.", "strain_at_the_peak_percent": {"r2SCAN": 10.9, "PBEsol": 10.0, "RPBE": 10.0}, "how_the_path_ends": {"r2SCAN, PBEsol and RPBE": "The stress passes through a smooth peak."}, "earlier_instability": "In r²SCAN the path becomes unstable at about 8.7% strain and 29.5 GPa, which is 95% of its highest stress, by a soft phonon at q = (0, 0.5, 0.5). Beyond that the crystal would leave this path. It may fail there, or turn into a less symmetric form that carries more, which wasn't followed.", "unstrained_crystal": {"space_group": "Pm-3m (221)", "conventional_cell_to_which_the_indices_refer": {"r2SCAN": {"a_ang": 2.9}, "PBEsol": {"a_ang": 2.897}, "RPBE": {"a_ang": 2.933}}, "structure_r2SCAN": {"cell_ang": [[0.0, 0.0, 2.9], [2.9, 0.0, 0.0], [0.0, 2.9, 0.0]], "atoms_ang": ["Ru 0.000 0.000 0.000", "Si 1.450 1.450 1.450"]}}, "path_r2SCAN": {"columns": ["strain_percent", "stress_GPa", "enthalpy_meV_per_atom", "volume_change_percent", "strain_along_x_percent", "strain_along_y_percent", "the_Ru–Ru_bond_that_stretches_most_ang"], "rows": ["0.0 | 0.01 | 0.0 | 0.0 | 0.0 | 0.0 | 2.9", "1.0 | 4.85 | 1.8 | 0.6 | -0.2 | -0.2 | 2.929", "2.5 | 11.5 | 11.1 | 1.4 | -0.5 | -0.5 | 2.972", "5.0 | 21.4 | 42.2 | 2.9 | -1.0 | -1.0 | 3.045", "7.5 | 27.7 | 88.2 | 4.0 | -1.6 | -1.6 | 3.117", "8.8 | 29.7 | 114.4 | 4.4 | -2.0 | -2.0 | 3.153", "10.0 | 30.9 | 142.0 | 4.7 | -2.4 | -2.4 | 3.19", "10.9 | 31.0 | 161.9 | 4.9 | -2.7 | -2.7 | 3.215", "12.5 | 30.3 | 197.2 | 5.1 | -3.3 | -3.3 | 3.262", "15.0 | 28.9 | 249.2 | 5.2 | -4.3 | -4.3 | 3.335"]}, "tests_of_stability_r2SCAN": {"columns": ["strain_percent", "lowest_phonon", "stiffness_of_the_softest_long_wave_GPa"], "rows": ["7.5 | 1.90 THz at q = (0, 0.5, 0.5) | 48.9", "8.8 | 0.47i THz at q = (0, 0.5, 0.5) | 41.1", "10.0 | 2.37i THz at q = (0, 0.5, 0.5) | 24.1"]}, "path_PBEsol_strain_percent_and_stress_GPa": "0.0 0.01; 1.0 4.72; 2.5 11.3; 5.0 20.9; 7.5 27.1; 8.8 28.6; 10.0 28.8; 12.5 28.0", "path_RPBE_strain_percent_and_stress_GPa": "0.0 0.01; 1.0 4.31; 2.5 10.3; 5.0 19.0; 7.5 24.9; 8.8 26.3; 10.0 26.6; 12.5 25.8", "at_the_highest_stress_r2SCAN": {"space_group": "P4/mmm (123)", "stresses_xx_yy_zz_yz_xz_xy_GPa_tension_positive": [-0.01, -0.01, 31.0, 0.0, 0.0, 0.0], "bonds_in_the_cell_with_their_lengths_unstrained_and_here_ang": ["1 Ru–Ru: 2.90 to 3.22", "1 Si–Si: 2.90 to 3.22", "8 Ru–Si: 2.51 to 2.56", "2 Ru–Ru: 2.90 to 2.82", "2 Si–Si: 2.90 to 2.82"], "structure": {"cell_ang": [[0.0, 0.0, 3.215], [2.82, 0.0, 0.0], [0.0, 2.82, 0.0]], "atoms_ang": ["Ru 0.000 0.000 0.000", "Si 1.410 1.410 1.608"]}}, "run_times": ["r²SCAN relaxation of the crystal, in VASP, 2 runs (2 atoms): 52 to 210 s each on 16 vCPUs (AMD EPYC, Intel Xeon).", "r²SCAN relaxations along the path, in VASP (2 atoms): 564 s on 16 vCPUs (AMD EPYC).", "r²SCAN single point at the peak, and a trial of moments, in VASP (2 atoms): 81 s on 16 vCPUs (AMD EPYC).", "r²SCAN phonons and stiffness of the unstrained crystal, in VASP (32 atoms): 1,200 s on 32 vCPUs (AMD EPYC).", "r²SCAN phonons and stiffness of the strained crystal, in VASP, 3 runs (32 atoms): 2,176 to 3,132 s each on 32 vCPUs (AMD EPYC).", "PBEsol relaxation of the crystal, in VASP (2 atoms): 31 s on 16 vCPUs (AMD EPYC).", "PBEsol relaxations along the path, in VASP (2 atoms): 180 s on 16 vCPUs (Intel Xeon).", "RPBE relaxation of the crystal, in VASP (2 atoms): 28 s on 16 vCPUs (AMD EPYC).", "RPBE relaxations along the path, in VASP (2 atoms): 239 s on 16 vCPUs (AMD EPYC)."]}